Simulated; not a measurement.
{"formula": "Ca3Pd6Sn5", "space_group": "Pmmn", "property": "orbital make-up of the electronic states", "method": {"name": "r²SCAN, with Löwdin's projections of the states", "program": "our DFT code", "known_error": "In our tests on 61 crystals, our DFT code and VASP agreed within 0.05 eV on a centre and 1 point on a share nine times in ten, but another choice of orbitals often changes a share by 10 to 60% of itself, and typically moves a centre by 0.1 eV, or by 0.3 for an early metal's d and 0.7 for a metal's p."}, "notes": ["Our DFT code projects the states on free atoms' orbitals, made orthogonal by Löwdin's method, and our own script averages over energy, so counts and shares are approximate.", "A shell's centre is the mean energy of the middle 80% of its filled states, over all its element's atoms, and its marks are the means around their 10% and 90% points. Its count includes its share of the bonds, so a formally empty shell has one too.", "Energies are from the Fermi level, and states are counted down to −12 eV, or −17 for Sn 5s and Sn 5p. A shell may have gaps between its marks, so its centre is a mean and needn't be a level. Weight in a distant band can pull a mark far out, and the centre too.", "Densities of states are of both spins, and are converged to about 5%, except beside narrow peaks and in dips. Those at the Fermi level are averaged over about 0.1 eV, so beside a steep edge they take in its tail.", "The rest of the states lies in shells that aren't named, such as most elements' outer s, or in no orbital, as between the atoms. Most metals' empty p shells aren't projected on, so their neighbours' counts and shares take in part of that weight.", "The empty d shell of Ca is projected on for the shares, and not for the counts.", "The d shell of Ca is wide enough to take in part of the neighbours' states, so its weight at the Fermi level can be too high.", "These states are calculated without spin–orbit coupling, which would split Sn 5p."], "structure": {"origin_choice": 2, "cell": {"a": 4.521, "b": 13.339, "c": 9.73}, "sites": [["Ca", "2a", 0.25, 0.25, 0.2317], ["Ca", "4e", 0.25, 0.5564, 0.2534], ["Pd", "2b", 0.25, 0.75, 0.0783], ["Pd", "2b", 0.25, 0.75, 0.4452], ["Pd", "4e", 0.25, 0.1242, 0.9678], ["Pd", "4e", 0.25, 0.5807, 0.6328], ["Sn", "2a", 0.25, 0.25, 0.7516], ["Sn", "4e", 0.25, 0.1122, 0.5106], ["Sn", "4e", 0.25, 0.5802, 0.9072]], "relaxed_in": "r²SCAN", "starting_structure": "a guess, made by putting other elements into another crystal's structure, and relaxing or resizing it with learned potentials"}, "values": {"filled_shells": {"Pd 4d": {"electrons_per_atom": 9.4, "centre_eV": -3.12, "lower_mark_eV": -4.4, "upper_mark_eV": -1.8}, "Sn 5s": {"electrons_per_atom": 1.5, "centre_eV": -7.55, "lower_mark_eV": -9.5, "upper_mark_eV": -2.0}, "Sn 5p": {"electrons_per_atom": 3.0, "centre_eV": -2.93, "lower_mark_eV": -5.5, "upper_mark_eV": -0.5}}, "states_at_the_fermi_level_per_eV_per_atom": 0.43, "mean_states_per_eV_per_atom_in_ranges_from_the_fermi_level": {"−1.5 to 0 eV": 0.49, "−0.3 to 0 eV": 0.44, "0 to 0.3 eV": 0.38, "0 to 1.5 eV": 0.38}, "shares_at_the_fermi_level_percent": {"Sn 5p": 45, "Pd 4d": 26, "Ca 3d": 15, "Sn 5s": 4, "the rest": 10}, "states_at_the_fermi_level_per_eV_per_atom_of_its_element": {"Ca 3d": 0.31, "Pd 4d": 0.26, "Sn 5s": 0.053, "Sn 5p": 0.54}}, "ground_state": {"method": "r²SCAN", "program": "our DFT code", "energy_above_hull_meV_per_atom": 9, "magnetic_order": "none"}, "notes_on_the_results": {"notes": ["Within 1.5 eV of the Fermi level the density of states, per eV and atom and averaged over about 0.1 eV, is highest (0.59) at −1.00 eV. Within 1.5 eV of the Fermi level it is lowest (0.23) at the upper end of that range."]}, "run_times": {"this_property": ["Our DFT code, r²SCAN single point with density of states, 2 runs (28 atoms, 96 k-points, 525-point k-mesh for the density of states): 2.5 to 3.0 min each on 16 vCPUs (Intel Xeon).", "Of these, the runs added for the analysis of the shells (methods run: r²SCAN) used 40 vCPU-minutes.", "Of these, the runs added for the analysis of the Fermi level (methods run: r²SCAN) used 49 vCPU-minutes.", "A calculation may also rest on runs that weren't added for it."]}}